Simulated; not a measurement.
{"series": "Selective deposition: each precursor on a layer of BuNH₂ [butylamine] on bare Ru(0001)", "what_changes": "the precursor", "about": "These values are gathered from the members' own records, and the series may have further members that aren't given here. A pair of members is compared in the methods that have both. The methods disagree on it if two put it in opposite orders, each by more than any stated margin, and it's otherwise too close to tell if one is within that margin. Signs are counted likewise. A percentage is null where the mean size is within the margin. Agreement between methods doesn't show that they're right.", "quantities": [{"quantity": "the whole precursor's adsorption energy on the full layer, in eV", "methods_and_checks": ["Plane-wave PAW DFT on slabs in the DFT code. Learned potentials proposed the structures, r²SCAN+rVV10 converged them, and any other method is a single point on those. Energies have no zero-point terms. Each member has the fastest of its searched reactions, by transition-state theory at 250 °C and 10 Pa, so the sort can change along the series. A product can fall back until its by-product leaves, or until a further step uses it up, which is assumed to take a second. An H atom that splits off an arriving molecule on a metal is assumed not to return. The layer is one packing in a small periodic cell, on an ideal slab, and a missing molecule repeats in every cell. A real layer has a range of gaps, and boundaries and dirt, and can spread aside to make room. A co-reactant can also change it, as by hydrolysing a silane's remaining ligands. So these numbers don't say whether a real film grows. No barrier in a layer has been checked against a measurement. Forty cases on layers were searched again, from another seed and with twice the effort. In r²SCAN+rVV10, 76 bound states moved by 0.06 eV on average (5% of the binding), and three were lower by 0.2 to 0.9 eV. 126 reactions' tops moved by 0.15 eV (13% of their mean distance from the gas's level): 12 were lower by 0.2 to 1.3 eV, and 14 higher by 0.2 to 1.0. So the fastest rate at 250 °C moved over a hundredfold on 17 of 75 faces. Both searches share their potentials and their rules for sites, and can miss the same path. These are calculated steps on ideal slabs, and no forecast of whether or where a film grows, even where the methods agree. A rule that we built on such steps called 22 of 50 published cases of selective deposition rightly (44%), where always saying “no selectivity” gets 25."], "members": [{"member": "Hf(NMe₂)₄ [tetrakis(dimethylamido)hafnium]", "r²SCAN+rVV10": -1.0, "rev-vdW-DF2": -0.83, "optB88-vdW": -1.22}, {"member": "HfCl₄ [hafnium tetrachloride]", "r²SCAN+rVV10": -1.03, "rev-vdW-DF2": -0.81, "optB88-vdW": -1.04}, {"member": "HfCp(NMe₂)₃ [(cyclopentadienyl)tris(dimethylamido)hafnium]", "r²SCAN+rVV10": -0.88, "rev-vdW-DF2": -0.73, "optB88-vdW": -1.09}, {"member": "Ru(EtCp)₂ [bis(ethylcyclopentadienyl)ruthenium]", "r²SCAN+rVV10": -0.91, "rev-vdW-DF2": -0.76, "optB88-vdW": -1.04}, {"member": "Ru(tmm)(CO)₃ [tricarbonyl(trimethylenemethane)ruthenium]", "note": "It binds more strongly beyond a barrier to its entry.", "r²SCAN+rVV10": -0.63, "rev-vdW-DF2": -0.53, "optB88-vdW": -0.81}, {"member": "RuO₄ [ruthenium tetroxide]", "r²SCAN+rVV10": -5.31, "rev-vdW-DF2": -4.54, "optB88-vdW": -4.58}], "agreement": {"margin": 0.1, "all methods": {"on_each_member's_sign": {"agree": 6, "disagree": 0}, "on_each_pair's_order": {"agree": 9, "disagree": 0, "too_close_to_tell": 6}}, "rev-vdW-DF2 against r²SCAN+rVV10": {"on_each_member's_sign": {"agree": 6, "disagree": 0}, "on_each_pair's_order": {"agree": 9, "disagree": 0, "too_close_to_tell": 6}, "mean_difference": 0.26, "mean_absolute_difference_as_percent_of_the_mean_size": 16.0, "mean_absolute_difference_in_changes_between_members_as_percent_of_their_mean_size": 15.0}, "optB88-vdW against r²SCAN+rVV10": {"on_each_member's_sign": {"agree": 6, "disagree": 0}, "on_each_pair's_order": {"agree": 10, "disagree": 0, "too_close_to_tell": 5}, "mean_difference": -0.00333, "mean_absolute_difference_as_percent_of_the_mean_size": 15.2, "mean_absolute_difference_in_changes_between_members_as_percent_of_their_mean_size": 22.6}}}, {"quantity": "the energy of the fastest reaction's top on the full layer, from the reactants, in eV", "methods_and_checks": ["Plane-wave PAW DFT on slabs in the DFT code. Learned potentials proposed the structures, r²SCAN+rVV10 converged them, and any other method is a single point on those. Energies have no zero-point terms. Each member has the fastest of its searched reactions, by transition-state theory at 250 °C and 10 Pa, so the sort can change along the series. A product can fall back until its by-product leaves, or until a further step uses it up, which is assumed to take a second. An H atom that splits off an arriving molecule on a metal is assumed not to return. The layer is one packing in a small periodic cell, on an ideal slab, and a missing molecule repeats in every cell. A real layer has a range of gaps, and boundaries and dirt, and can spread aside to make room. A co-reactant can also change it, as by hydrolysing a silane's remaining ligands. So these numbers don't say whether a real film grows. No barrier in a layer has been checked against a measurement. Forty cases on layers were searched again, from another seed and with twice the effort. In r²SCAN+rVV10, 76 bound states moved by 0.06 eV on average (5% of the binding), and three were lower by 0.2 to 0.9 eV. 126 reactions' tops moved by 0.15 eV (13% of their mean distance from the gas's level): 12 were lower by 0.2 to 1.3 eV, and 14 higher by 0.2 to 1.0. So the fastest rate at 250 °C moved over a hundredfold on 17 of 75 faces. Both searches share their potentials and their rules for sites, and can miss the same path. These are calculated steps on ideal slabs, and no forecast of whether or where a film grows, even where the methods agree. A rule that we built on such steps called 22 of 50 published cases of selective deposition rightly (44%), where always saying “no selectivity” gets 25."], "members": [{"member": "Hf(NMe₂)₄ [tetrakis(dimethylamido)hafnium]", "note": "Hf(NMe₂)₄ → C₈H₂₃HfN₄* + H*, by C–H scission.", "r²SCAN+rVV10": 0.14, "rev-vdW-DF2": 0.38, "optB88-vdW": 0.07}, {"member": "HfCl₄ [hafnium tetrachloride]", "note": "HfCl₄ → HfCl₃* + Cl*. Somewhere on its path inhibitors have moved across the face, with no barrier calculated for that.", "r²SCAN+rVV10": -2.0, "rev-vdW-DF2": -1.49, "optB88-vdW": -1.52}, {"member": "HfCp(NMe₂)₃ [(cyclopentadienyl)tris(dimethylamido)hafnium]", "note": "HfCp(NMe₂)₃ → C₁₁H₂₂HfN₃* + H*, by C–H scission. Somewhere on its path inhibitors have moved across the face, with no barrier calculated for that.", "r²SCAN+rVV10": 0.39, "rev-vdW-DF2": 0.63, "optB88-vdW": 0.36}, {"member": "Ru(EtCp)₂ [bis(ethylcyclopentadienyl)ruthenium]", "note": "Ru(EtCp)₂ → C₁₄H₁₇Ru* + H*, by C–H scission.", "r²SCAN+rVV10": 0.18, "rev-vdW-DF2": 0.43, "optB88-vdW": 0.31}, {"member": "Ru(tmm)(CO)₃ [tricarbonyl(trimethylenemethane)ruthenium]", "note": "Ru(tmm)(CO)₃ → C₇H₅O₃Ru* + H*, by C–H scission. Somewhere on its path inhibitors have moved across the face, with no barrier calculated for that.", "r²SCAN+rVV10": -0.3, "rev-vdW-DF2": -0.01, "optB88-vdW": -0.08}, {"member": "RuO₄ [ruthenium tetroxide]", "note": "RuO₄ → RuO₃* + O*. Its top is a constrained structure, and no saddle.", "r²SCAN+rVV10": -4.89, "rev-vdW-DF2": -4.01, "optB88-vdW": -4.12}], "agreement": {"margin": 0.1, "all methods": {"on_each_member's_sign": {"agree": 4, "disagree": 0, "too_close_to_tell": 2}, "on_each_pair's_order": {"agree": 13, "disagree": 0, "too_close_to_tell": 2}}, "rev-vdW-DF2 against r²SCAN+rVV10": {"on_each_member's_sign": {"agree": 5, "disagree": 0, "too_close_to_tell": 1}, "on_each_pair's_order": {"agree": 14, "disagree": 0, "too_close_to_tell": 1}, "mean_difference": 0.402, "mean_absolute_difference_as_percent_of_the_mean_size": 30.5, "mean_absolute_difference_in_changes_between_members_as_percent_of_their_mean_size": 12.1}, "optB88-vdW against r²SCAN+rVV10": {"on_each_member's_sign": {"agree": 4, "disagree": 0, "too_close_to_tell": 2}, "on_each_pair's_order": {"agree": 13, "disagree": 0, "too_close_to_tell": 2}, "mean_difference": 0.25, "mean_absolute_difference_as_percent_of_the_mean_size": 21.5, "mean_absolute_difference_in_changes_between_members_as_percent_of_their_mean_size": 17.4}}}, {"quantity": "the whole precursor's adsorption energy on the layer with one molecule missing, in eV", "methods_and_checks": ["Plane-wave PAW DFT on slabs in the DFT code. Learned potentials proposed the structures, r²SCAN+rVV10 converged them, and any other method is a single point on those. Energies have no zero-point terms. Each member has the fastest of its searched reactions, by transition-state theory at 250 °C and 10 Pa, so the sort can change along the series. A product can fall back until its by-product leaves, or until a further step uses it up, which is assumed to take a second. An H atom that splits off an arriving molecule on a metal is assumed not to return. The layer is one packing in a small periodic cell, on an ideal slab, and a missing molecule repeats in every cell. A real layer has a range of gaps, and boundaries and dirt, and can spread aside to make room. A co-reactant can also change it, as by hydrolysing a silane's remaining ligands. So these numbers don't say whether a real film grows. No barrier in a layer has been checked against a measurement. Forty cases on layers were searched again, from another seed and with twice the effort. In r²SCAN+rVV10, 76 bound states moved by 0.06 eV on average (5% of the binding), and three were lower by 0.2 to 0.9 eV. 126 reactions' tops moved by 0.15 eV (13% of their mean distance from the gas's level): 12 were lower by 0.2 to 1.3 eV, and 14 higher by 0.2 to 1.0. So the fastest rate at 250 °C moved over a hundredfold on 17 of 75 faces. Both searches share their potentials and their rules for sites, and can miss the same path. These are calculated steps on ideal slabs, and no forecast of whether or where a film grows, even where the methods agree. A rule that we built on such steps called 22 of 50 published cases of selective deposition rightly (44%), where always saying “no selectivity” gets 25."], "members": [{"member": "Hf(NMe₂)₄ [tetrakis(dimethylamido)hafnium]", "r²SCAN+rVV10": -1.9, "rev-vdW-DF2": -1.3, "optB88-vdW": -1.54}, {"member": "HfCl₄ [hafnium tetrachloride]", "r²SCAN+rVV10": -3.04, "rev-vdW-DF2": -2.54, "optB88-vdW": -2.66}, {"member": "HfCp(NMe₂)₃ [(cyclopentadienyl)tris(dimethylamido)hafnium]", "r²SCAN+rVV10": -1.98, "rev-vdW-DF2": -1.7, "optB88-vdW": -1.82}, {"member": "Ru(EtCp)₂ [bis(ethylcyclopentadienyl)ruthenium]", "r²SCAN+rVV10": -1.57, "rev-vdW-DF2": -1.16, "optB88-vdW": -1.21}, {"member": "Ru(tmm)(CO)₃ [tricarbonyl(trimethylenemethane)ruthenium]", "r²SCAN+rVV10": -3.99, "rev-vdW-DF2": -3.39, "optB88-vdW": -3.25}, {"member": "RuO₄ [ruthenium tetroxide]", "note": "The full layer's own pose binds less well without the missing molecule.", "r²SCAN+rVV10": -5.04, "rev-vdW-DF2": -4.31, "optB88-vdW": -4.36}], "agreement": {"margin": 0.1, "all methods": {"on_each_member's_sign": {"agree": 6, "disagree": 0}, "on_each_pair's_order": {"agree": 14, "disagree": 0, "too_close_to_tell": 1}}, "rev-vdW-DF2 against r²SCAN+rVV10": {"on_each_member's_sign": {"agree": 6, "disagree": 0}, "on_each_pair's_order": {"agree": 14, "disagree": 0, "too_close_to_tell": 1}, "mean_difference": 0.52, "mean_absolute_difference_as_percent_of_the_mean_size": 17.8, "mean_absolute_difference_in_changes_between_members_as_percent_of_their_mean_size": 11.8}, "optB88-vdW against r²SCAN+rVV10": {"on_each_member's_sign": {"agree": 6, "disagree": 0}, "on_each_pair's_order": {"agree": 14, "disagree": 0, "too_close_to_tell": 1}, "mean_difference": 0.447, "mean_absolute_difference_as_percent_of_the_mean_size": 15.3, "mean_absolute_difference_in_changes_between_members_as_percent_of_their_mean_size": 15.7}}}, {"quantity": "the energy of the fastest reaction's top on the layer with one molecule missing, from the reactants, in eV", "methods_and_checks": ["Plane-wave PAW DFT on slabs in the DFT code. Learned potentials proposed the structures, r²SCAN+rVV10 converged them, and any other method is a single point on those. Energies have no zero-point terms. Each member has the fastest of its searched reactions, by transition-state theory at 250 °C and 10 Pa, so the sort can change along the series. A product can fall back until its by-product leaves, or until a further step uses it up, which is assumed to take a second. An H atom that splits off an arriving molecule on a metal is assumed not to return. The layer is one packing in a small periodic cell, on an ideal slab, and a missing molecule repeats in every cell. A real layer has a range of gaps, and boundaries and dirt, and can spread aside to make room. A co-reactant can also change it, as by hydrolysing a silane's remaining ligands. So these numbers don't say whether a real film grows. No barrier in a layer has been checked against a measurement. Forty cases on layers were searched again, from another seed and with twice the effort. In r²SCAN+rVV10, 76 bound states moved by 0.06 eV on average (5% of the binding), and three were lower by 0.2 to 0.9 eV. 126 reactions' tops moved by 0.15 eV (13% of their mean distance from the gas's level): 12 were lower by 0.2 to 1.3 eV, and 14 higher by 0.2 to 1.0. So the fastest rate at 250 °C moved over a hundredfold on 17 of 75 faces. Both searches share their potentials and their rules for sites, and can miss the same path. These are calculated steps on ideal slabs, and no forecast of whether or where a film grows, even where the methods agree. A rule that we built on such steps called 22 of 50 published cases of selective deposition rightly (44%), where always saying “no selectivity” gets 25."], "members": [{"member": "Hf(NMe₂)₄ [tetrakis(dimethylamido)hafnium]", "note": "Hf(NMe₂)₄ → C₈H₂₃HfN₄* + H*, by C–H scission.", "r²SCAN+rVV10": -1.51, "rev-vdW-DF2": -0.94, "optB88-vdW": -1.1}, {"member": "HfCl₄ [hafnium tetrachloride]", "note": "HfCl₄ → HfCl₃* + Cl*.", "r²SCAN+rVV10": -2.89, "rev-vdW-DF2": -2.39, "optB88-vdW": -2.49}, {"member": "HfCp(NMe₂)₃ [(cyclopentadienyl)tris(dimethylamido)hafnium]", "note": "HfCp(NMe₂)₃ → C₁₁H₂₂HfN₃* + H*, by C–H scission.", "r²SCAN+rVV10": -1.26, "rev-vdW-DF2": -0.96, "optB88-vdW": -1.14}, {"member": "Ru(EtCp)₂ [bis(ethylcyclopentadienyl)ruthenium]", "note": "Ru(EtCp)₂ → C₁₄H₁₇Ru* + H*, by C–H scission. Somewhere on its path inhibitors have moved across the face, with no barrier calculated for that.", "r²SCAN+rVV10": -1.33, "rev-vdW-DF2": -1.01, "optB88-vdW": -1.02}, {"member": "Ru(tmm)(CO)₃ [tricarbonyl(trimethylenemethane)ruthenium]", "note": "Ru(tmm)(CO)₃ → Ru(tmm)(CO)₂* + CO*.", "r²SCAN+rVV10": -3.88, "rev-vdW-DF2": -3.27, "optB88-vdW": -3.18}, {"member": "RuO₄ [ruthenium tetroxide]", "note": "RuO₄ → its products* (Ru–O parted). It's taken to have no barrier, which DFT didn't test."}], "agreement": {"margin": 0.1, "all methods": {"on_each_member's_sign": {"agree": 5, "disagree": 0}, "on_each_pair's_order": {"agree": 7, "disagree": 0, "too_close_to_tell": 3}}, "rev-vdW-DF2 against r²SCAN+rVV10": {"on_each_member's_sign": {"agree": 5, "disagree": 0}, "on_each_pair's_order": {"agree": 7, "disagree": 0, "too_close_to_tell": 3}, "mean_difference": 0.46, "mean_absolute_difference_as_percent_of_the_mean_size": 21.2, "mean_absolute_difference_in_changes_between_members_as_percent_of_their_mean_size": 12.8}, "optB88-vdW against r²SCAN+rVV10": {"on_each_member's_sign": {"agree": 5, "disagree": 0}, "on_each_pair's_order": {"agree": 7, "disagree": 0, "too_close_to_tell": 3}, "mean_difference": 0.388, "mean_absolute_difference_as_percent_of_the_mean_size": 17.8, "mean_absolute_difference_in_changes_between_members_as_percent_of_their_mean_size": 18.5}}}]}